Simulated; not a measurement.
{"material": "I4/mmm WSi₂(001) on I4₁/a NbO₂(101)", "family": "metals on semiconductors and insulators", "design": {"substrate": "NbO2", "film": "WSi2", "fit": 1}, "method": "One abrupt interface between two stoichiometric slabs in vacuum, at 0 K, with the film strained to the substrate. Indices are on the axes of each space group's standard setting. Each crystal was relaxed beforehand in r²SCAN+rVV10 in VASP. The learned potential PET-MAD ranked its faces and endings, and with D3 chose the arrangement, and but for magnetic metals and some other magnets set the film's thinning and inner displacements and each slab's far face, which DFT holds as they are. r²SCAN+rVV10 in our DFT code (PAW, 480 eV, dipole correction) relaxed up to 6 Å on each side of the interface, and the same atoms of each slab alone, for up to three pairs of endings. The values are those of the pair with the highest work of separation less the cost of its two cuts, which is the potential's less what the bare slabs gain in DFT. Band edges are those of the unstrained bulk crystals in HSE06, plus any spin–orbit shift from r²SCAN in VASP, lined up by the atoms' potentials in each slab's middle, and followed to the interface along any field there.", "check_against_measurements": {"summary": "The barriers were compared with published measurements on 249 pairs, whatever face was measured and with a pair's two barriers related by its measured gap, and were 0.45 eV off for electrons and 0.53 for holes (root mean square), with the largest misses on wide gaps. Their differences between two substrates under one metal beat predicting none, though for electrons only narrowly without the gaps of over 5 eV, but those between two metals on one substrate didn't: they were 0.44 eV off against 0.38, though 70% of those measured at 0.2 eV or more had the right sign. The works were compared with those of 62 pairs, mostly from liquid drops on ceramics or glass and then raised by 28% (the median by which the solid metals' calculated surface energies exceed their liquids' measured surface tensions), and were 0.76 J/m² too high on average, most of all on nitrides, SiC and diamond, and their differences were worse than predicting none (1.04 against 0.54 J/m²). The dipole is unchecked. Where two metals' barriers were calculated to differ by 0.65 eV or more, the measured difference was typically a third of that, so a ranking of metals is the calculation's, and may not hold in real contacts. The 25 electron barriers that were calculated at 0.6 eV or less, with 1.5 eV or more for holes, were 0.5 eV too low on average. About a fifth of the library was added after this comparison: most of its magnets, ordered alloys and semimetals, every crystal of over 24 atoms, and those with Pr, Nd or a noble gas. Eleven electron barriers with those metals, seven of them Cr's, were then 0.77 eV off, or 0.43 without Cr on BN, which was 2.2 eV too low. Three more were stopped unfinished.", "properties": {"electron barrier": {"bar": "missed, with an error in a change of substrate of 0.63 eV, against a bar of 0.40 and 1.31 for predicting no change", "least_change_taken_as_resolved": "0.65 eV"}, "hole barrier": {"bar": "missed, with an error in a change of substrate of 0.80 eV, against a bar of 0.40 and 1.71 for predicting no change", "least_change_taken_as_resolved": "0.8 eV"}}, "failed": {"a barrier's change between two metals on one substrate": "an error of 0.44 eV, against a bar of 0.40 and 0.38 for predicting no change", "work of separation": "an error in a change of 1.04 J/m², against a bar of 0.45 and 0.54 for predicting no change"}}, "known_limit": "Against measurements of liquid metals on crystals with a gap, this method's works of separation did worse than predicting no change. They are those of ideal, clean faces, and can be many times the measured ones, above all on diamond, SiC and nitrides. Our DFT code often warns that a k-mesh, which is shifted off Γ, lacks the crystal's symmetry. For 107 bulk crystals with that warning, the HSE06 gaps were within 0.1 eV of VASP's. Its effect on the slabs is untested.", "warnings": ["Only those faces of NbO₂ that have small cells were tried, so it may have one of lower energy.", "Nothing tests how far the two crystals would react in time, or whether this interface could be grown. Other faces, endings or oxygen contents can give very different values."], "caution": "Some of these results are doubtful; see the notes after them.", "substrate": {"formula": "NbO2", "space_group": "I4_1/a", "lattice_lengths_A": [13.685, 13.685, 5.986], "face": "(101)", "cells_in_the_ending": 1, "outer_planes_before_relaxing": "O₂, Nb₂O₄ at 0.8 Å, Nb₂ at 1.0 Å, O₄ at 1.5 Å (the cut goes through a plane of O₃, and leaves it partly filled, with O₂)", "on_the_relaxed_bare_face": "each element's outermost atom lies at a depth of 0.0 Å for O and 1.2 Å for Nb", "hse06_gap_eV": 1.52, "r2scan_rvv10_gap_without_spin_orbit_coupling_eV": 0.72, "spin_orbit_coupling_included": true, "bare_ionisation_energy_eV": 4.75, "bare_electron_affinity_eV": 3.23}, "film": {"formula": "WSi2", "space_group": "I4/mmm", "lattice_lengths_A": [3.204, 3.204, 7.795], "face": "(001)", "cells_in_the_ending": 1, "outer_planes_before_relaxing": "Si, W at 1.3 Å, Si at 2.6 Å", "on_the_relaxed_bare_face": "each element's outermost atom lies at a depth of 0.0 Å for Si and 1.3 Å for W", "note": "The lattice lengths are the unstrained crystal's, and the bare levels the strained film's.", "bare_work_function_eV": 4.6}, "fit": "10 cells of WSi₂(001) on 1 of NbO₂(101), with [130] along [1-1-1], in 102.2 Å² and 330 atoms; the film is strained by +4.3% and −4.5% in the plane and +0.3% along its normal", "values": {"electron_barrier_eV": 0.46, "hole_barrier_eV": 1.06, "work_of_separation_J_per_m2": 2.18, "shortest_distance_across_A": 1.67, "interface_dipole_eV": 0.92}, "standard_errors": {"electron_barrier_eV": 0.2, "hole_barrier_eV": 0.2, "interface_dipole_eV": 0.2}, "definitions": {"electron_barrier_eV": "The substrate's conduction edge less the Fermi level.", "hole_barrier_eV": "The Fermi level less the substrate's valence edge.", "work_of_separation_J_per_m2": "The energy to part the interface into two relaxed slabs, with the film still strained.", "shortest_distance_across_A": "The shortest distance between an atom of the substrate and one of the film.", "interface_dipole_eV": "How far joining raises the film's levels against the substrate's, from where a common vacuum level puts them.", "standard_errors": "Rough allowances for tied endings, a field in a slab, charge in r²SCAN's bands or a semimetal's gap on the k-mesh. They aren't statistical, and leave out the method's own error."}, "search": ["the learned potential PET-MAD, with D3's dispersion, relaxed 32 placings, and has a work of separation of 2.10 J/m² for this one", "NbO₂ ends, before relaxing and in one cell of its face, in O₂, Nb₂O₄ at 0.8 Å, Nb₂ at 1.0 Å, O₄ at 1.5 Å (the cut goes through a plane of O₃, and leaves it partly filled, with O₂)", "WSi₂ ends, before relaxing and in one cell of its face, in Si, W at 1.3 Å, Si at 2.6 Å"], "other_endings": [], "bonding": "shortest distance across 1.67 Å (Si–O, the film's atom first); contacts within 1.17 times their covalent radii and 0.7 Å of both atoms' shortest: Si–O 5.9 per nm² at 1.67–1.72 Å, Si–Nb 4.9 per nm² at 2.52–3.18 Å, W–Nb 3.9 per nm² at 3.06–3.37 Å", "structure": {"cell_A": [[10.129, 0.0, 0.0], [0.884, 10.091, 0.0], [0.0, 0.0, 53.76]], "symbols": "O O Nb O O O O Nb Nb Nb O O O O Nb O O O O Nb Nb Nb O O O O Nb Nb Nb O O O O Nb O O O O Nb Nb Nb O O O O Nb O O O O Nb O O O O Nb Nb Nb O O O O Nb O O O O Nb Nb Nb O O O O Nb Nb Nb O O O O Nb O O O O Nb Nb Nb O O O O Nb O O O O Nb O O O O Nb Nb Nb O O O O Nb O O O O Nb Nb Nb O O O O Nb Nb Nb O O O O Nb O O O O Nb Nb Nb O O O O Nb O O O O Nb O O O O Nb Nb Nb O O O O Nb O O O O Nb Nb Nb O O O O Nb Nb Nb O O O O Nb O O O O Nb Nb Nb O O O O Nb O O O O Nb O O O O Nb Nb Nb O O O O Nb O O O O Nb Nb Nb O O O O Nb Nb Nb O O O O Nb O O O O Nb Nb Nb O O O O Nb O O Si W Si Si W Si Si W Si Si W Si Si W Si Si W Si Si W Si Si W Si Si W Si Si W Si Si W Si Si W Si Si W Si Si W Si Si W Si Si W Si Si W Si Si W Si Si W Si Si W Si Si W Si Si W Si Si W Si Si W Si Si W Si Si W Si Si W Si Si W Si Si W Si Si W Si", "substrate_atoms": 240, "positions_from_the_learned_potential_A": [[6.45, 8.14, 7.39], [0.94, 3.19, 7.4], [2.05, 4.2, 8.48], [6.2, 5.37, 8.1], [8.22, 3.2, 8.1], [0.71, 0.34, 8.09], [3.57, 8.2, 8.09], [7.59, 9.23, 8.37], [9.63, 1.87, 8.35], [5.02, 6.9, 8.36], [0.81, 7.72, 8.9], [5.43, 2.7, 8.89], [8.15, 0.49, 8.57], [3.5, 5.51, 8.63], [6.8, 3.91, 9.17], [8.26, 7.81, 9.48], [5.3, 0.01, 9.33], [2.73, 2.77, 9.52], [0.69, 5.03, 9.52], [2.17, 8.96, 9.14], [4.08, 1.42, 9.81], [9.59, 6.47, 9.87], [10.16, 2.32, 10.17], [5.5, 7.43, 10.19], [2.61, 0.04, 10.27], [8.08, 5.12, 10.31], [8.61, 1.06, 10.69], [4.17, 5.98, 10.73], [6.91, 8.74, 10.86], [7.34, 2.48, 10.84], [5.44, 4.58, 10.86], [2.69, 7.57, 10.89], [0.85, 9.59, 10.89], [1.38, 3.6, 11.07], [4.71, 1.99, 11.55], [10.17, 7.03, 11.66], [2.69, 4.85, 11.73], [8.25, 9.83, 11.76], [3.31, 0.56, 12.12], [8.63, 5.79, 12.16], [1.5, 8.33, 12.18], [5.5, 9.2, 12.3], [7.3, 7.23, 12.24], [9.99, 4.25, 12.32], [1.92, 2.04, 12.32], [6.03, 3.2, 12.48], [4.57, 6.53, 12.72], [9.2, 1.44, 12.73], [7.37, 4.43, 13.09], [2.74, 9.46, 13.12], [0.4, 2.7, 13.44], [4.51, 3.9, 13.59], [6.58, 1.63, 13.6], [10.12, 8.79, 13.63], [1.84, 6.77, 13.64], [5.82, 7.66, 13.73], [7.89, 0.07, 13.78], [3.07, 5.31, 13.81], [9.22, 6.12, 14.19], [3.71, 1.07, 14.2], [7.26, 8.97, 14.35], [1.72, 3.9, 14.45], [5.05, 2.31, 14.8], [6.58, 6.26, 14.95], [4.5, 8.53, 14.97], [0.94, 1.35, 15.0], [9.22, 3.36, 15.01], [10.45, 7.25, 15.13], [3.07, 9.98, 15.16], [7.87, 4.72, 15.18], [8.46, 0.78, 15.57], [3.8, 5.79, 15.69], [1.75, 8.57, 15.71], [6.33, 3.49, 15.83], [7.8, 9.65, 16.22], [2.47, 4.38, 16.24], [5.23, 7.11, 16.28], [5.57, 0.91, 16.39], [3.72, 2.92, 16.4], [1.04, 5.83, 16.43], [9.09, 8.1, 16.45], [9.74, 1.97, 16.6], [2.94, 0.38, 16.96], [8.42, 5.39, 17.05], [0.96, 3.2, 17.2], [6.46, 8.24, 17.21], [2.47, 9.05, 17.59], [6.9, 4.21, 17.62], [9.86, 6.7, 17.68], [3.71, 7.59, 17.77], [5.56, 5.58, 17.77], [8.21, 2.65, 17.8], [0.15, 0.37, 17.82], [4.26, 1.57, 17.96], [2.8, 4.9, 18.29], [8.3, 9.93, 18.31], [5.61, 2.81, 18.57], [0.97, 7.84, 18.6], [8.76, 1.08, 18.93], [2.74, 2.28, 19.07], [4.81, 0.01, 19.08], [8.35, 7.17, 19.11], [10.2, 5.15, 19.12], [4.05, 6.04, 19.21], [7.0, 8.54, 19.27], [1.3, 3.69, 19.29], [7.45, 4.5, 19.67], [2.82, 9.54, 19.69], [5.49, 7.35, 19.84], [10.08, 2.28, 19.93], [3.28, 0.68, 20.28], [4.82, 4.64, 20.44], [2.74, 6.91, 20.45], [10.19, 9.82, 20.49], [7.45, 1.74, 20.49], [8.68, 5.63, 20.61], [1.31, 8.36, 20.64], [6.11, 3.1, 20.66], [7.58, 9.25, 21.06], [2.03, 4.17, 21.18], [10.11, 6.95, 21.19], [4.56, 1.87, 21.31], [6.03, 8.03, 21.71], [0.7, 2.76, 21.73], [3.46, 5.49, 21.76], [4.69, 9.38, 21.88], [1.95, 1.3, 21.88], [9.4, 4.21, 21.92], [7.32, 6.48, 21.93], [7.97, 0.35, 22.09], [2.06, 8.85, 22.44], [6.65, 3.77, 22.53], [9.32, 1.58, 22.68], [4.69, 6.62, 22.7], [0.7, 7.43, 23.08], [5.13, 2.59, 23.1], [8.09, 5.08, 23.16], [1.94, 5.97, 23.25], [3.79, 3.95, 23.26], [6.44, 1.03, 23.29], [9.4, 8.84, 23.3], [3.37, 10.04, 23.44], [1.04, 3.28, 23.77], [6.53, 8.31, 23.8], [3.84, 1.19, 24.06], [9.34, 6.22, 24.08], [7.88, 9.55, 24.41], [0.97, 0.66, 24.56], [3.93, 8.48, 24.57], [6.58, 5.55, 24.6], [8.43, 3.53, 24.6], [2.28, 4.42, 24.69], [5.24, 6.92, 24.75], [9.67, 2.07, 24.78], [5.68, 2.88, 25.16], [1.05, 7.92, 25.17], [3.72, 5.73, 25.32], [8.31, 0.66, 25.41], [2.4, 9.15, 25.77], [3.05, 3.02, 25.92], [0.97, 5.29, 25.94], [8.42, 8.2, 25.97], [5.69, 0.12, 25.98], [6.91, 4.01, 26.1], [9.67, 6.74, 26.13], [4.34, 1.48, 26.15], [5.81, 7.63, 26.54], [0.26, 2.55, 26.66], [8.34, 5.33, 26.68], [2.79, 0.25, 26.8], [4.26, 6.41, 27.19], [9.07, 1.14, 27.21], [1.69, 3.87, 27.24], [2.92, 7.76, 27.36], [1.07, 9.77, 27.37], [7.64, 2.59, 27.4], [5.56, 4.86, 27.42], [7.09, 8.82, 27.57], [10.42, 7.23, 27.92], [4.88, 2.15, 28.02], [8.43, 10.05, 28.17], [2.92, 5.0, 28.18], [9.07, 5.81, 28.56], [3.37, 0.96, 28.59], [6.32, 3.46, 28.64], [10.3, 4.35, 28.74], [2.02, 2.33, 28.74], [5.56, 9.5, 28.77], [7.63, 7.22, 28.78], [1.61, 8.42, 28.93], [9.41, 1.67, 29.27], [4.75, 6.61, 29.24], [2.92, 9.7, 29.5], [7.55, 4.65, 29.53], [6.08, 7.88, 29.84], [10.2, 9.15, 30.06], [2.18, 6.89, 30.07], [4.8, 3.94, 30.08], [6.69, 1.96, 30.15], [0.49, 2.81, 30.2], [3.37, 5.28, 30.24], [7.86, 0.44, 30.33], [3.95, 1.25, 30.64], [9.45, 6.31, 30.62], [1.97, 4.22, 30.78], [7.33, 9.19, 30.89], [10.77, 7.6, 31.31], [1.26, 1.41, 31.44], [9.23, 3.61, 31.42], [6.5, 6.6, 31.49], [4.67, 8.41, 31.2], [5.12, 2.5, 31.6], [7.9, 5.18, 31.52], [3.5, 9.93, 31.56], [3.79, 5.85, 32.08], [8.6, 0.9, 32.23], [6.53, 3.85, 32.2], [1.93, 8.83, 32.25], [2.4, 4.72, 33.31], [7.93, 9.65, 32.77], [10.0, 2.17, 32.7], [1.25, 6.3, 32.96], [9.28, 8.25, 32.66], [5.92, 1.22, 33.0], [3.65, 3.31, 32.72], [5.09, 7.37, 32.89], [8.73, 5.8, 33.16], [3.28, 0.69, 33.15], [6.32, 8.63, 33.34], [0.95, 3.62, 33.41], [7.35, 4.45, 33.98], [2.83, 9.39, 34.02], [4.36, 1.92, 34.18], [8.49, 2.8, 34.31], [0.89, 1.1, 34.31], [3.76, 7.56, 34.43], [6.23, 6.15, 34.33], [9.89, 6.95, 34.22], [1.01, 8.52, 34.53], [5.62, 3.5, 34.53], [9.66, 5.42, 46.37], [1.64, 6.43, 45.07], [9.65, 5.42, 43.83], [1.64, 6.43, 42.52], [9.66, 5.42, 41.22], [1.64, 6.42, 39.92], [9.66, 5.43, 38.59], [1.63, 6.42, 37.35], [9.66, 5.27, 36.06], [6.71, 6.43, 46.37], [8.82, 7.44, 45.07], [6.7, 6.43, 43.83], [8.82, 7.44, 42.52], [6.71, 6.43, 41.22], [8.82, 7.44, 39.91], [6.72, 6.42, 38.62], [8.83, 7.43, 37.26], [6.52, 6.41, 36.0], [3.76, 7.44, 46.37], [5.87, 8.45, 45.07], [3.75, 7.44, 43.83], [5.87, 8.45, 42.52], [3.76, 7.44, 41.22], [5.88, 8.45, 39.92], [3.75, 7.45, 38.65], [5.89, 8.43, 37.38], [3.79, 7.41, 36.12], [8.38, 2.4, 46.37], [0.36, 3.4, 45.07], [8.38, 2.39, 43.83], [0.36, 3.4, 42.52], [8.38, 2.39, 41.22], [0.37, 3.4, 39.92], [8.37, 2.41, 38.61], [0.39, 3.39, 37.38], [8.48, 2.46, 35.99], [5.43, 3.4, 46.37], [7.54, 4.41, 45.07], [5.43, 3.4, 43.83], [7.54, 4.41, 42.52], [5.43, 3.4, 41.22], [7.55, 4.41, 39.93], [5.43, 3.37, 38.65], [7.55, 4.43, 37.33], [5.46, 3.49, 36.19], [2.48, 4.41, 46.37], [4.59, 5.42, 45.07], [2.48, 4.41, 43.83], [4.59, 5.42, 42.52], [2.48, 4.41, 41.22], [4.59, 5.41, 39.94], [2.48, 4.39, 38.59], [4.57, 5.42, 37.44], [2.6, 4.43, 35.93], [7.99, 9.46, 46.37], [9.21, 0.38, 45.07], [7.98, 9.46, 43.83], [9.21, 0.37, 42.52], [7.99, 9.46, 41.22], [9.21, 0.38, 39.92], [7.99, 9.44, 38.55], [9.19, 0.4, 37.39], [8.09, 9.46, 35.81], [4.15, 0.38, 46.37], [6.26, 1.38, 45.07], [4.15, 0.38, 43.83], [6.26, 1.38, 42.52], [4.15, 0.37, 41.22], [6.28, 1.37, 39.91], [4.17, 0.39, 38.59], [6.27, 1.37, 37.3], [4.15, 0.23, 36.06], [1.2, 1.39, 46.37], [3.31, 2.39, 45.07], [1.2, 1.38, 43.83], [3.31, 2.39, 42.52], [1.2, 1.38, 41.22], [3.31, 2.39, 39.91], [1.21, 1.37, 38.62], [3.32, 2.39, 37.29], [1.08, 1.37, 35.98], [0.81, 8.45, 46.37], [2.92, 9.46, 45.07], [0.8, 8.45, 43.83], [2.92, 9.46, 42.52], [0.81, 8.45, 41.22], [2.93, 9.46, 39.93], [0.79, 8.44, 38.65], [2.94, 9.47, 37.34], [0.84, 8.55, 36.19]], "relaxed_positions_A": [[6.45, 8.14, 7.39], [0.94, 3.19, 7.4], [2.05, 4.2, 8.48], [6.2, 5.37, 8.1], [8.22, 3.2, 8.1], [0.71, 0.34, 8.09], [3.57, 8.2, 8.09], [7.59, 9.23, 8.37], [9.63, 1.87, 8.35], [5.02, 6.9, 8.36], [0.81, 7.72, 8.9], [5.43, 2.7, 8.89], [8.15, 0.49, 8.57], [3.5, 5.51, 8.63], [6.8, 3.91, 9.17], [8.26, 7.81, 9.48], [5.3, 0.01, 9.33], [2.73, 2.77, 9.52], [0.69, 5.03, 9.52], [2.17, 8.96, 9.14], [4.08, 1.42, 9.81], [9.59, 6.47, 9.87], [10.16, 2.32, 10.17], [5.5, 7.43, 10.19], [2.61, 0.04, 10.27], [8.08, 5.12, 10.31], [8.61, 1.06, 10.69], [4.17, 5.98, 10.73], [6.91, 8.74, 10.86], [7.34, 2.48, 10.84], [5.44, 4.58, 10.86], [2.69, 7.57, 10.89], [0.85, 9.59, 10.89], [1.38, 3.6, 11.07], [4.71, 1.99, 11.55], [10.17, 7.03, 11.66], [2.69, 4.85, 11.73], [8.25, 9.83, 11.76], [3.31, 0.56, 12.12], [8.63, 5.79, 12.16], [1.5, 8.33, 12.18], [5.5, 9.2, 12.3], [7.3, 7.23, 12.24], [9.99, 4.25, 12.32], [1.92, 2.04, 12.32], [6.03, 3.2, 12.48], [4.57, 6.53, 12.72], [9.2, 1.44, 12.73], [7.37, 4.43, 13.09], [2.74, 9.46, 13.12], [0.4, 2.7, 13.44], [4.51, 3.9, 13.59], [6.58, 1.63, 13.6], [10.12, 8.79, 13.63], [1.84, 6.77, 13.64], [5.82, 7.66, 13.73], [7.89, 0.07, 13.78], [3.07, 5.31, 13.81], [9.22, 6.12, 14.19], [3.71, 1.07, 14.2], [7.26, 8.97, 14.35], [1.72, 3.9, 14.45], [5.05, 2.31, 14.8], [6.58, 6.26, 14.95], [4.5, 8.53, 14.97], [0.94, 1.35, 15.0], [9.22, 3.36, 15.01], [10.45, 7.25, 15.13], [3.07, 9.98, 15.16], [7.87, 4.72, 15.18], [8.46, 0.78, 15.57], [3.8, 5.79, 15.69], [1.75, 8.57, 15.71], [6.33, 3.49, 15.83], [7.8, 9.65, 16.22], [2.47, 4.38, 16.24], [5.23, 7.11, 16.28], [5.57, 0.91, 16.39], [3.72, 2.92, 16.4], [1.04, 5.83, 16.43], [9.09, 8.1, 16.45], [9.74, 1.97, 16.6], [2.94, 0.38, 16.96], [8.42, 5.39, 17.05], [0.96, 3.2, 17.2], [6.46, 8.24, 17.21], [2.47, 9.05, 17.59], [6.9, 4.21, 17.62], [9.86, 6.7, 17.68], [3.71, 7.59, 17.77], [5.56, 5.58, 17.77], [8.21, 2.65, 17.8], [0.15, 0.37, 17.82], [4.26, 1.57, 17.96], [2.8, 4.9, 18.29], [8.3, 9.93, 18.31], [5.61, 2.81, 18.57], [0.97, 7.84, 18.6], [8.76, 1.08, 18.93], [2.74, 2.28, 19.07], [4.81, 0.01, 19.08], [8.35, 7.17, 19.11], [10.2, 5.15, 19.12], [4.05, 6.04, 19.21], [7.0, 8.54, 19.27], [1.3, 3.69, 19.29], [7.45, 4.5, 19.67], [2.82, 9.54, 19.69], [5.49, 7.35, 19.84], [10.08, 2.28, 19.93], [3.28, 0.68, 20.28], [4.82, 4.64, 20.44], [2.74, 6.91, 20.45], [10.19, 9.82, 20.49], [7.45, 1.74, 20.49], [8.68, 5.63, 20.61], [1.31, 8.36, 20.64], [6.11, 3.1, 20.66], [7.58, 9.25, 21.06], [2.03, 4.17, 21.18], [10.11, 6.95, 21.19], [4.56, 1.87, 21.31], [6.03, 8.03, 21.71], [0.7, 2.76, 21.73], [3.46, 5.49, 21.76], [4.69, 9.38, 21.88], [1.95, 1.3, 21.88], [9.4, 4.21, 21.92], [7.32, 6.48, 21.93], [7.97, 0.35, 22.09], [2.06, 8.85, 22.44], [6.65, 3.77, 22.53], [9.32, 1.58, 22.68], [4.69, 6.62, 22.7], [0.7, 7.43, 23.08], [5.13, 2.59, 23.1], [8.09, 5.08, 23.16], [1.94, 5.97, 23.25], [3.79, 3.95, 23.26], [6.44, 1.03, 23.29], [9.4, 8.84, 23.3], [3.37, 10.04, 23.44], [1.04, 3.28, 23.77], [6.53, 8.31, 23.8], [3.84, 1.19, 24.06], [9.34, 6.22, 24.08], [7.88, 9.55, 24.41], [0.97, 0.66, 24.56], [3.93, 8.48, 24.57], [6.58, 5.55, 24.6], [8.43, 3.53, 24.6], [2.28, 4.42, 24.69], [5.24, 6.92, 24.75], [9.67, 2.07, 24.78], [5.68, 2.88, 25.16], [1.05, 7.92, 25.17], [3.72, 5.73, 25.32], [8.31, 0.66, 25.41], [2.4, 9.15, 25.77], [3.05, 3.02, 25.92], [0.97, 5.29, 25.94], [8.42, 8.2, 25.97], [5.69, 0.12, 25.98], [6.91, 4.01, 26.1], [9.67, 6.74, 26.13], [4.34, 1.48, 26.15], [5.81, 7.63, 26.54], [0.26, 2.55, 26.66], [8.34, 5.33, 26.68], [2.79, 0.25, 26.8], [4.26, 6.41, 27.19], [9.07, 1.14, 27.21], [1.69, 3.87, 27.24], [2.92, 7.76, 27.36], [1.07, 9.77, 27.37], [7.64, 2.59, 27.4], [5.56, 4.86, 27.42], [7.09, 8.82, 27.57], [10.42, 7.23, 27.92], [4.88, 2.15, 28.02], [8.43, 10.05, 28.17], [2.92, 5.0, 28.18], [9.07, 5.81, 28.56], [3.37, 0.96, 28.59], [6.32, 3.46, 28.64], [10.3, 4.35, 28.74], [2.02, 2.33, 28.74], [5.56, 9.5, 28.77], [7.63, 7.22, 28.78], [1.61, 8.42, 28.93], [9.39, 1.66, 29.27], [4.76, 6.64, 29.27], [2.94, 9.67, 29.5], [7.56, 4.63, 29.54], [6.11, 7.91, 29.86], [10.21, 9.13, 30.06], [2.17, 6.87, 30.04], [4.8, 3.97, 30.07], [6.69, 1.93, 30.14], [0.48, 2.81, 30.2], [3.38, 5.3, 30.27], [7.9, 0.45, 30.34], [3.95, 1.26, 30.63], [9.45, 6.29, 30.61], [1.98, 4.2, 30.77], [7.37, 9.19, 30.92], [10.76, 7.56, 31.33], [1.24, 1.4, 31.43], [9.25, 3.64, 31.44], [6.52, 6.6, 31.52], [4.72, 8.46, 31.26], [5.09, 2.49, 31.58], [7.9, 5.21, 31.51], [3.48, 9.94, 31.57], [3.79, 5.88, 32.11], [8.57, 0.86, 32.34], [6.57, 3.82, 32.15], [1.93, 8.78, 32.22], [2.39, 4.74, 33.32], [7.93, 9.65, 32.86], [9.97, 2.16, 32.7], [1.2, 6.29, 32.98], [9.25, 8.22, 32.6], [5.86, 1.22, 32.91], [3.68, 3.32, 32.68], [5.11, 7.39, 32.93], [8.7, 5.72, 33.25], [3.23, 0.72, 33.22], [6.31, 8.63, 33.46], [0.99, 3.58, 33.46], [7.35, 4.35, 33.96], [2.78, 9.36, 33.97], [4.29, 1.94, 34.24], [8.51, 2.74, 34.34], [0.86, 1.06, 34.31], [3.76, 7.56, 34.45], [6.2, 6.08, 34.31], [9.75, 7.05, 34.29], [0.97, 8.53, 34.54], [5.6, 3.46, 34.54], [9.67, 5.4, 46.39], [1.65, 6.41, 45.09], [9.67, 5.4, 43.85], [1.65, 6.41, 42.54], [9.67, 5.4, 41.24], [1.65, 6.39, 39.93], [9.66, 5.41, 38.58], [1.63, 6.42, 37.38], [9.65, 5.25, 36.06], [6.72, 6.41, 46.39], [8.83, 7.42, 45.09], [6.72, 6.41, 43.85], [8.83, 7.42, 42.54], [6.72, 6.41, 41.24], [8.83, 7.42, 39.93], [6.73, 6.37, 38.63], [8.8, 7.41, 37.17], [6.57, 6.34, 35.96], [3.77, 7.42, 46.39], [5.88, 8.43, 45.09], [3.77, 7.42, 43.85], [5.88, 8.43, 42.54], [3.77, 7.42, 41.24], [5.89, 8.43, 39.93], [3.77, 7.44, 38.67], [5.94, 8.39, 37.39], [3.81, 7.4, 36.14], [8.39, 2.38, 46.39], [0.38, 3.38, 45.09], [8.39, 2.37, 43.85], [0.37, 3.38, 42.54], [8.39, 2.37, 41.24], [0.37, 3.38, 39.93], [8.38, 2.4, 38.63], [0.46, 3.37, 37.39], [8.53, 2.4, 36.02], [5.44, 3.38, 46.39], [7.56, 4.39, 45.09], [5.44, 3.38, 43.85], [7.55, 4.39, 42.54], [5.44, 3.38, 41.24], [7.57, 4.39, 39.94], [5.47, 3.37, 38.67], [7.55, 4.4, 37.31], [5.45, 3.48, 36.21], [2.49, 4.39, 46.39], [4.61, 5.4, 45.09], [2.49, 4.39, 43.85], [4.6, 5.4, 42.54], [2.49, 4.39, 41.24], [4.6, 5.4, 39.96], [2.51, 4.39, 38.6], [4.6, 5.41, 37.44], [2.73, 4.49, 35.89], [8.0, 9.44, 46.39], [9.23, 0.35, 45.09], [8.0, 9.44, 43.85], [9.23, 0.35, 42.54], [8.0, 9.43, 41.24], [9.21, 0.36, 39.95], [8.02, 9.43, 38.56], [9.23, 0.41, 37.41], [8.27, 9.54, 35.75], [4.16, 0.36, 46.39], [6.28, 1.36, 45.09], [4.16, 0.35, 43.85], [6.28, 1.36, 42.54], [4.16, 0.35, 41.24], [6.28, 1.34, 39.91], [4.17, 0.36, 38.58], [6.26, 1.34, 37.33], [4.13, 0.17, 36.04], [1.21, 1.37, 46.39], [3.33, 2.37, 45.09], [1.21, 1.36, 43.85], [3.32, 2.37, 42.54], [1.21, 1.36, 41.24], [3.32, 2.37, 39.93], [1.21, 1.34, 38.64], [3.28, 2.37, 37.22], [1.1, 1.31, 35.97], [0.82, 8.43, 46.39], [2.93, 9.44, 45.09], [0.82, 8.43, 43.85], [2.93, 9.43, 42.54], [0.82, 8.43, 41.24], [2.95, 9.45, 39.94], [0.83, 8.44, 38.67], [2.93, 9.44, 37.33], [0.84, 8.55, 36.2]], "largest_force_eV_per_A": 0.076}, "notes_on_the_results": {"warnings": ["Alone, the slab of NbO₂ has states deep in its gap, as a face that isn't fully reconstructed does. Its bare levels, the dipole and the work may therefore be far from a real surface's, and so may the line-up where the crystals hardly bond.", "The Fermi level has reached r²SCAN's own conduction band, whose carriers hold it back, so the barriers are less sure. The edges are read just behind the relaxed atoms."]}, "run_times": ["structure search with the learned potential PET-MAD and D3 (330 atoms): 1,222 s on 16 vCPUs (AMD EPYC).", "r²SCAN+rVV10 potentials and edges of a bulk crystal in our DFT code (48 atoms): 22 s on 16 vCPUs (AMD EPYC).", "HSE06 band edges of a bulk crystal in our DFT code (48 atoms): 22 s on 60 vCPUs (AMD EPYC).", "r²SCAN+rVV10 relaxation of a slab in our DFT code, 5 runs (90 to 330 atoms): 76 to 4,366 s each on 16 vCPUs (Intel Xeon).", "r²SCAN+rVV10 single point of a slab in our DFT code, 3 runs (90 to 330 atoms): 41 to 366 s each on 16 vCPUs (Intel Xeon)."]}